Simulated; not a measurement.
{"formula": "Ta10Ga6C", "space_group": "P-31m", "property": "orbital make-up of the electronic states", "method": {"name": "r²SCAN, with Löwdin's projections of the states", "program": "our DFT code", "known_error": "In our tests on 61 crystals, our DFT code and VASP agreed within 0.05 eV on a centre and 1 point on a share nine times in ten, but another choice of orbitals often changes a share by 10 to 60% of itself, and typically moves a centre by 0.1 eV, or by 0.3 for an early metal's d and 0.7 for a metal's p."}, "notes": ["Our DFT code projects the states on free atoms' orbitals, made orthogonal by Löwdin's method, and our own script averages over energy, so counts and shares are approximate.", "A shell's centre is the mean energy of the middle 80% of its filled states, over all its element's atoms, and its marks are the means around their 10% and 90% points. Its count includes its share of the bonds, so a formally empty shell has one too.", "Energies are from the Fermi level, and states are counted down to −17 eV. A shell may have gaps between its marks, so its centre is a mean and needn't be a level. Weight in a distant band can pull a mark far out, and the centre too.", "Densities of states are of both spins, and are converged to about 5%, except beside narrow peaks and in dips. Those at the Fermi level are averaged over about 0.1 eV, so beside a steep edge they take in its tail.", "The rest of the states lies in shells that aren't named, such as most elements' outer s, or in no orbital, as between the atoms. Most metals' empty p shells aren't projected on, so their neighbours' counts and shares take in part of that weight.", "These states are calculated without spin–orbit coupling, which would split Ta 5d."], "structure": {"cell": {"a": 7.682, "c": 5.259}, "sites": [["Ta", "2c", "1/3", "2/3", 0], ["Ta", "2d", "1/3", "2/3", 0.5], ["Ta", "6k", 0.2366, 0, 0.2494], ["Ga", "6k", 0.4013, 0, 0.7465], ["C", "1a", 0, 0, 0]], "relaxed_in": "r²SCAN", "starting_structure": "a guess, made by putting other elements into another crystal's structure, and relaxing or resizing it with learned potentials"}, "values": {"filled_shells": {"Ta 5d": {"electrons_per_atom": 4.0, "centre_eV": -2.38, "lower_mark_eV": -6.1, "upper_mark_eV": -0.5}, "Ga 4s": {"electrons_per_atom": 1.0, "centre_eV": -7.27, "lower_mark_eV": -9.3, "upper_mark_eV": -3.4}, "Ga 4p": {"electrons_per_atom": 2.4, "centre_eV": -3.05, "lower_mark_eV": -6.8, "upper_mark_eV": -1.0}, "C 2p": {"electrons_per_atom": 3.3, "centre_eV": -4.37, "lower_mark_eV": -6.1, "upper_mark_eV": -2.3}}, "states_at_the_fermi_level_per_eV_per_atom": 0.53, "mean_states_per_eV_per_atom_in_ranges_from_the_fermi_level": {"−1.5 to 0 eV": 0.64, "−0.3 to 0 eV": 0.6, "0 to 0.3 eV": 0.37, "0 to 1.5 eV": 0.36}, "shares_at_the_fermi_level_percent": {"Ta 5d": 87, "Ga 4p": 8, "Ga 4s": 1, "the rest": 4}, "states_at_the_fermi_level_per_eV_per_atom_of_its_element": {"Ta 5d": 0.78, "Ga 4s": 0.01, "Ga 4p": 0.11, "C 2p": 0.033}}, "ground_state": {"method": "r²SCAN", "program": "our DFT code", "energy_above_hull_meV_per_atom": 0, "magnetic_order": "none"}, "notes_on_the_results": {"notes": ["Within 1.5 eV of the Fermi level the density of states, per eV and atom and averaged over about 0.1 eV, is highest (0.96) at the lower end of that range. Within 1.5 eV of the Fermi level it is lowest (0.23) at +0.75 eV."]}, "run_times": {"this_property": ["Our DFT code, r²SCAN single point with density of states (17 atoms, 252 k-points, 1,300-point k-mesh for the density of states): 38 s on 16 vCPUs (AMD EPYC)."]}}